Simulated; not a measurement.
{"property": "nucleation of a metal on a surface: a small cluster, flat against heaped", "metal": "Bi", "atoms": 3, "substrate": "bare cubic TaN(100), distorted", "series": ["Bi clusters on bare cubic TaN(100), distorted, by the number of atoms", "Clusters of 3 atoms on bare cubic TaN(100), distorted, by the metal", "Clusters of 3 Bi atoms, by the substrate"], "slab": "The slab was cut from the bulk crystal, with 3 atomic layers. The lowest is held at the bulk's places. Its cell has 96 atoms. Real cubic TaN has vacancies. This perfect, thin slab distorts, which in r²SCAN+rVV10 lifts one top N in four and lowers the energy by about 0.17 eV for each top Ta. That pattern is this cell's, not a measured one, and another functional or an adsorbate can change it. ", "method": "Plane-wave PAW DFT, with a dipole correction, a 3×3 k-mesh and 0.15 eV of Gaussian smearing, from which the energies are extrapolated to none. PBEsol (cutoff 510 eV) chose the structures. r²SCAN+rVV10 (510 eV) and RPBE (510 eV) relaxed those again wherever they give a value, with no wider search. All are on r²SCAN+rVV10's lattice. In the DFT code each final energy had a search for lower electronic states with collinear spins, which doesn't try every magnetic order. There is no spin–orbit, zero-point or thermal term, and no vibrations were calculated. The free atom is in each method's lowest state, which needn't be the real atom's.", "search": "The learned potentials PET-MAD-S v1.6.0 and PET-OMat-S v1.0.0 (with D3) and a third one relaxed 370 random, grown and altered starts, and any that split or came within 4.3 Å of its periodic image was dropped. PBEsol at 450 eV on a 2×2 k-mesh shifted off Γ began to relax 14 of their low structures, and went on with 5, of which 3 had the full settings. A potential also chose some of the relaxations' steps, but every structure here ends on DFT's own forces (at most 0.06 eV/Å, or 0.08 in the other relaxed methods). In RPBE the lone adatom is a lower one, at another site or spin than the one that is printed, from a separate search for its diffusion in the same cell. The clusters had no such search, so that is left out of the agreement on the binding's sign.", "definitions": "A cluster is heaped if an atom sits on top of others, or stands over 1.2 Å above one and clearly further from the slab, so an upright one counts. Any other is called flat, and can be tilted, puckered or even three-dimensional. Either may be a saddle. One under which a bond of the slab has parted counts apart, as reacted. Reactions, alloying and defects weren't searched for. But for their difference, the energies are of the lower of flat and heaped, and a positive binding is a gain.", "known_errors": "This method missed our own marks against measurements. In r²SCAN+rVV10, dimers' binding on metals had a median error of 47% (0.09 eV; always guessing the measured median gives 34%), too strong in 6 of 14, with the right sign in 10 of 11 changes over 0.1 eV. Lone atoms' binding, nearly all on metals, had a median error of 26% (0.53 eV; always guessing the measured median gives 15%), too strong in 21 of 26, with the right sign in 48 of 62 changes over 0.1 eV. Whether the flat cluster of six is the lower gave the observed wetting in 50 of 59 pairs, and wrongly said 'wets' in 9 and 'does not wet' in 0, while guessing that metals alone are wetted gets 50. No nitride, silica or passivated face was among these. A search of twice the effort from another seed, on 25 random pairs of this sort, ended over 0.1 eV lower for 8 of 129 structures and as much higher for 1 (by at most 1.2 eV, or 11% of that one's binding against free atoms). It found 6 forms that the first hadn't, and missed 3. With a denser mesh (and a metal one layer thicker) or a wider sheet, the binding per atom of 12 clusters of four against free atoms moved by at most 0.09 eV (2%). Heaped less flat moved by at most 0.11 eV (10% of its mean size), but for one case whose new search missed the lowest heap, by 2.0 eV.", "doubts": ["Some of these results are doubtful; see the notes after them."], "energies_eV": {"heaped less flat, for the whole cluster (positive if flat is lower)": {"PBEsol": 1.59, "RPBE": 1.51}, "binding per atom, against lone adatoms": {"PBEsol": 0.33, "r²SCAN+rVV10": 0.36, "RPBE": 0.4}, "binding of the last atom, against a lone adatom": {"PBEsol": 0.59, "r²SCAN+rVV10": 0.51, "RPBE": 0.64}, "binding per atom, against free atoms": {"PBEsol": 3.3, "r²SCAN+rVV10": 3.06, "RPBE": 2.51}}, "agreement_on_the_sign": {"heaped less flat, for the whole cluster (positive if flat is lower)": "all 2 methods agree", "binding per atom, against lone adatoms": "all 2 methods agree"}, "changes_of_form": ["In r²SCAN+rVV10 the heaped cluster became flat."], "structures_in_PBEsol": {"surface_cell_ang": [[12.41, 0.0], [0.0, 12.41]], "flat": {"shape": "planar", "raised_atoms": 0, "distances_between_neighbours_ang": [2.95, 3.07, 3.08], "each_atom's_nearest_in_the_slab_ang": ["Ta 3.06, Ta 3.09, N 3.17, N 3.24", "Ta 2.96, N 3.40", "Ta 2.96, N 3.39"], "heights_over_the_clean_slab's_highest_atom_but_H_ang": [2.45, 2.64, 2.63], "largest_move_of_a_slab_atom_but_H_ang": 0.29, "bader_charge_e": -0.48, "atoms'_Hirshfeld_moments_muB": [0.0, 0.0, 0.0], "moment_of_the_cell_muB": 0.0, "work_function_eV": 4.0, "binding_within_the_cluster_lifted_off_and_frozen_eV": 5.35, "binding_of_that_frozen_cluster_to_the_slab_eV": 4.55, "distance_to_its_periodic_image_ang": 9.5, "atoms_from_its_middle_ang": ["Bi 1.79 -0.02 -0.12", "Bi -0.91 -1.46 0.07", "Bi -0.88 1.49 0.06"], "nearest_slab_atoms_ang": ["Ta -1.35 1.63 -2.86", "Ta -1.35 -1.60 -2.86", "Ta 1.66 -1.42 -2.85", "Ta 1.65 1.44 -2.84", "N 3.36 0.02 -2.88", "N 0.05 0.01 -2.85", "N 0.24 3.14 -2.71", "N 0.24 -3.11 -2.71"]}, "heaped": {"shape": "planar", "raised_atoms": 1, "distances_between_neighbours_ang": [2.91, 2.91, 3.22], "each_atom's_nearest_in_the_slab_ang": ["N 5.12", "N 3.03, Ta 3.06, Ta 3.08, N 3.15", "N 3.03, Ta 3.06, Ta 3.08, N 3.15"], "heights_over_the_clean_slab's_highest_atom_but_H_ang": [4.69, 2.29, 2.29], "largest_move_of_a_slab_atom_but_H_ang": 0.2, "bader_charge_e": -0.46, "atoms'_Hirshfeld_moments_muB": [0.3, 0.0, 0.0], "moment_of_the_cell_muB": 0.3, "work_function_eV": 3.9, "binding_within_the_cluster_lifted_off_and_frozen_eV": 5.42, "binding_of_that_frozen_cluster_to_the_slab_eV": 2.89, "distance_to_its_periodic_image_ang": 9.2, "atoms_from_its_middle_ang": ["Bi 0.19 0.00 1.60", "Bi -0.10 -1.61 -0.80", "Bi -0.10 1.61 -0.80"], "nearest_slab_atoms_ang": ["N -0.13 -3.16 -3.40", "N -0.13 3.16 -3.40", "Ta 1.51 -1.61 -3.41", "Ta 1.51 1.61 -3.41", "Ta -1.74 -1.48 -3.40", "Ta -1.74 1.48 -3.40", "N -0.08 0.00 -3.51"]}}, "lone_adatom": {"binding_against_the_free_atom_eV": {"PBEsol": 2.97, "r²SCAN+rVV10": 2.7, "RPBE": 2.11}, "in_PBEsol": {"each_atom's_nearest_in_the_slab_ang": ["N 2.38"], "heights_over_the_clean_slab's_highest_atom_but_H_ang": [1.97], "largest_move_of_a_slab_atom_but_H_ang": 0.2, "bader_charge_e": -0.17, "atoms'_Hirshfeld_moments_muB": [0.0], "moment_of_the_cell_muB": 0.0, "work_function_eV": 3.55}}, "free_atom's_unpaired_electrons": {"PBEsol": 3.0, "r²SCAN+rVV10": 3.0, "RPBE": 3.0}, "clean_slab_in_PBEsol": {"work_function_eV": 3.39}, "other_runs": "Those of the lone adatom, the clean slab and the other references are in this pair's record of two atoms, and each smaller cluster's in its own.", "notes_on_the_results": {"doubts": ["The clean slab is magnetic in r²SCAN+rVV10, which may be an artefact, and the energies there include whatever of that magnetism the metal quenches."]}, "run_times": ["relaxations with a learned potential, and not DFT, 4 runs (99 atoms): 1 to 21 s each on one shared H100.", "search for a cluster's structures on the learned potential PET-MAD-S v1.6.0 (99 atoms): 441 s on 8 vCPUs (Intel Xeon).", "search for a cluster's structures on the learned potential PET-OMat-S v1.0.0 (99 atoms): 419 s on 8 vCPUs (Intel Xeon).", "PBEsol points of a first look at a cluster, in the DFT code, 7 runs (99 atoms): 143 to 573 s each on 8 vCPUs (AMD EPYC, AMD EPYC 9755, Intel Xeon).", "PBEsol points of a first look at a cluster (first steps chosen on PET-MAD-S v1.6.0, corrected to them), in the DFT code, 4 runs (99 atoms): 270 to 303 s each on 8 vCPUs (AMD EPYC 9755, Intel Xeon).", "PBEsol points of a first look at a cluster (first steps chosen on PET-OMat-S v1.0.0, corrected to them), in the DFT code, 3 runs (99 atoms): 255 to 451 s each on 8 vCPUs (Intel Xeon).", "PBEsol points that relax a cluster (first steps chosen on PET-MAD-S v1.6.0, corrected to them), in the DFT code, 3 runs (99 atoms): 579 to 1,236 s each on 8 vCPUs (Intel Xeon).", "PBEsol points that relax a cluster (first steps chosen on PET-OMat-S v1.0.0, corrected to them), in the DFT code (99 atoms): 327 s on 8 vCPUs (Intel Xeon).", "PBEsol points that relax a cluster, in the DFT code (99 atoms): 547 s on 8 vCPUs (AMD EPYC 9755).", "PBEsol points that relax a cluster, with the search for lower states (first steps chosen on PET-OMat-S v1.0.0, corrected to them), in the DFT code (99 atoms): 556 s on 32 vCPUs (AMD EPYC).", "PBEsol points that relax a cluster, with the search for lower states (first steps chosen on PET-MAD-S v1.6.0, corrected to them), in the DFT code (99 atoms): 1,147 s on 32 vCPUs (AMD EPYC 9755).", "PBEsol points that relax a cluster, with the search for lower states, in the DFT code (99 atoms): 3,039 s on 32 vCPUs (Intel Xeon).", "r²SCAN+rVV10 points that relax a cluster, with the search for lower states (first steps chosen on PET-OMat-S v1.0.0, corrected to them), in the DFT code (99 atoms): 10,366 s on 32 vCPUs (Intel Xeon).", "RPBE points that relax a cluster, with the search for lower states (first steps chosen on PET-OMat-S v1.0.0, corrected to them), in the DFT code (99 atoms): 1,275 s on 32 vCPUs (Intel Xeon).", "PBEsol single points of a cluster lifted off its slab, with the search for lower states, in the DFT code, 2 runs (3 atoms): 24 to 32 s each on 8 vCPUs (AMD EPYC 9755).", "r²SCAN+rVV10 points that relax a cluster, with the search for lower states, in the DFT code, 2 runs (99 atoms): 3,455 to 4,858 s each on 32 vCPUs (AMD EPYC).", "RPBE points that relax a cluster, with the search for lower states, in the DFT code (99 atoms): 6,342 s on 32 vCPUs (Intel Xeon)."]}